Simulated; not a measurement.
{"formula": "K3ZrS3", "space_group": "C2/m", "property": "Bader charges", "method": {"name": "r²SCAN+rVV10, with Bader's analysis of the density", "program": "our DFT code", "known_error": "In our tests on over 100 crystals, our DFT code's and VASP's mean charges of an element differed by 0.01 e in the median, and by about 0.3 e at most, in perchlorates, where our DFT code's match a calculation with all the electrons."}, "notes": ["A Bader charge is not an oxidation state: in a salt it's usually smaller, and in an alloy it also counts how the atoms share the space.", "Our own script averages the atoms' charges, and gives any maximum of the density on a bond between two like atoms of a non-metal or metalloid to those atoms."], "caution": "The crystal's structure or ground state is in some doubt; see the notes after the results.", "values": {"mean_charges_e": {"K": 0.81, "Zr": 1.72, "S": -1.38}, "mean_basin_volumes_Å3": {"K": 23.0, "Zr": 18.5, "S": 41.1}}, "structure": {"cell": {"a": 8.619, "b": 13.035, "c": 7.673, "beta": 101.61}, "sites": [["K", "4g", 0, 0.1722, 0], ["K", "4h", 0, 0.2635, 0.5], ["K", "4i", 0.3889, 0, 0.1425], ["Zr", "4i", 0.1697, 0, 0.6381], ["S", "4i", 0.1027, 0, 0.3034], ["S", "8j", 0.1993, 0.348, 0.2232]], "relaxed_in": "r²SCAN+rVV10", "starting_structure": "a guess, made by putting other elements into a known structure and scaling its cell"}, "ground_state": {"method": "r²SCAN+rVV10", "program": "our DFT code", "energy_above_hull_meV_per_atom": 56, "magnetic_order": "none"}, "notes_on_the_results": {"notes": ["The remaining notes are on the crystal's structure and ground state.", "At its size, the gap in r²SCAN+rVV10 is typically 20 to 40% too narrow, by our tests, and can be under half the real one."]}, "run_times": {"this_property": ["Our DFT code, r²SCAN+rVV10 single point with Bader charges (14 atoms, 96 k-points): 23 s on 16 vCPUs (Intel Xeon)."]}}